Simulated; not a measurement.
{"property": "ideal shear strength", "host": "Ni3Al", "host_structure": "L1₂", "load": "shear on (1 1 1) along [-1 -1 2]", "series": ["Ideal strengths of L1₂ Ni3Al", "The ideal strength of L1₂ crystals in shear on (1 1 1) along [-1 -1 2]"], "definition": "The crystal's (1 1 1) planes, whose normal is z, are sheared evenly towards [-1 -1 2], which is x, with its atoms and the other five stresses relaxed. The ideal strength is the first peak of the true stress against the engineering strain, along a path that keeps the cell's periodicity and the symmetry that the load leaves. It is an upper bound for a crystal with no defects, and real ones usually fail far below it.", "method": "PBEsol, r²SCAN and RPBE each relaxed the crystal and followed its own path, in VASP 6.6.1 (a patched build), in a cell of 4 atoms with 3,456 k-points and Methfessel–Paxton smearing of 0.2 eV. All values are from plane waves to 600 eV and the PAW datasets Ni_sv_GW and Al. Stresses were corrected for the basis's Pulay stress. An optimiser of ours relaxed whatever the load's symmetry leaves free, until what was left should change the stress by about 1% or 0.02 GPa, though a point, even the peak, can be some 6% high where the crystal is about to give way. The highest point was then nudged, within that symmetry, and relaxed again more tightly. A fall of under 2% or 0.12 GPa isn't counted as a peak. The peak is the highest calculated point, so its strain can be off by half a step, and its stress can be about 2% low. The runs had collinear spin, from a ferromagnetic start. PBEsol's path was tested near its highest stress, and further back if it was unstable there. The test took the phonons by finite displacements (Phonopy), at the 2 wavevectors of a supercell of 8 atoms with 729 k-points, and long waves in every direction from the elastic constants under that stress. It misses instabilities at other wavevectors, and any that has healed by that strain. Wavevectors are in the conventional cell's reciprocal vectors. There is no spin–orbit coupling, zero-point motion or temperature.", "known_errors": "On the cases calculated so far, the main method missed its check against published measurements, most of them taken from abstracts or at second hand: a crystal's lowest limit in shear differed from the stress at an indenter's first pop-in by 38% (1.9 GPa) at the median of 22 crystals, and was the higher in 12, and the order was right in 83% of the pairs whose measurements differ by over 30%. In a sample of cases, a finer k-mesh with less smearing moved most peaks by under 1%, but several metals' by up to 7%. Where a curve pauses, the mesh can also decide whether that pause counts as the first peak, and so change the value severalfold. Single points in a second code, our DFT code, on the same structures gave most peak stresses within 2%, and all over 1 GPa within 6%. A metal's first slope is less certain than its peak. r²SCAN overstates ferromagnetic metals' moments, so PBEsol is the main method here.", "peak_stress_GPa": {"PBEsol": 18.1, "r2SCAN": 19.2, "RPBE": 15.3}, "agreement": "The methods span 3.9 GPa, or 22% of their mean size.", "strain_at_the_peak_percent": {"PBEsol": 28.0, "r2SCAN": 28.0, "RPBE": 28.0}, "how_the_path_ends": {"PBEsol, r2SCAN and RPBE": "The stress passes through a smooth peak."}, "earlier_instability": "In PBEsol the path becomes unstable at about 14.1% strain and 11.5 GPa, which is 63% of its highest stress, by a long elastic wave that runs along about (-0.4, 0, 0.9) in x, y and z and moves the atoms along (0, -1, 0). Beyond that the crystal would leave this path. It may fail there, or turn into a less symmetric form that carries more, which wasn't followed.", "peak_stress_over_modulus_under_this_load_PBEsol": 0.272, "unstrained_crystal": {"space_group": "Pm-3m (221)", "conventional_cell_to_which_the_indices_refer": {"PBEsol": {"a_ang": 3.522}, "r2SCAN": {"a_ang": 3.524}, "RPBE": {"a_ang": 3.598}}, "modulus_under_this_load_from_the_elastic_constants_PBEsol_GPa": 67, "the_same_from_a_parabola_through_the_path's_first_three_points_PBEsol_GPa": 68, "structure_PBEsol": {"cell_ang": [[-1.438, 2.49, 2.033], [-1.438, -2.49, 2.033], [2.875, 0.0, 2.033]], "atoms_ang": ["Ni 0.719 -1.245 2.033", "Ni 0.719 1.245 2.033", "Ni -1.438 0.000 2.033", "Al 0.000 0.000 0.000"]}}, "path_PBEsol": {"columns": ["strain_percent", "stress_GPa", "energy_meV_per_atom", "volume_change_percent", "strain_along_z_percent", "the_Ni–Al_bond_that_stretches_most_ang", "moment_muB_per_cell"], "rows": ["0.0 | 0.0 | 0.0 | 0.0 | 0.0 | 2.49 | 0.72", "1.4 | 0.97 | 0.5 | 0.0 | 0.0 | 2.498 | 0.72", "3.5 | 2.53 | 2.9 | 0.0 | 0.1 | 2.51 | 0.7", "7.0 | 5.34 | 12.1 | 0.2 | 0.2 | 2.534 | 0.64", "10.5 | 8.43 | 28.4 | 0.3 | 0.6 | 2.563 | 0.54", "14.0 | 11.4 | 51.8 | 0.6 | 1.2 | 2.598 | 0.42", "17.5 | 14.0 | 81.9 | 1.1 | 2.1 | 2.638 | 0.22", "21.0 | 16.1 | 118.0 | 1.6 | 3.2 | 2.683 | 0", "24.5 | 17.5 | 158.6 | 2.3 | 4.4 | 2.732 | 0", "28.0 | 18.1 | 201.9 | 3.1 | 5.8 | 2.784 | 0", "31.5 | 17.9 | 245.9 | 4.0 | 7.3 | 2.839 | 0", "35.0 | 16.9 | 288.2 | 4.8 | 8.7 | 2.894 | 0"]}, "tests_of_stability_PBEsol": {"columns": ["strain_percent", "lowest_phonon", "stiffness_of_the_softest_long_wave_GPa"], "rows": ["14.0 | 1.32 THz at q = (0.5, 0.5, 0.5) | 0.3", "17.5 | 1.61i THz at q = (0.5, 0.5, 0.5) | -10.2", "21.0 | 2.49i THz at q = (0.5, 0.5, 0.5) | -19.0", "24.5 | 3.04i THz at q = (0.5, 0.5, 0.5) | -25.7"]}, "path_r2SCAN_strain_percent_and_stress_GPa": "0.0 0.0; 1.4 0.98; 3.5 2.65; 7.0 6.0; 10.5 9.39; 14.0 12.9; 17.5 15.9; 21.0 17.9; 24.5 18.9; 28.0 19.2; 31.5 18.7", "path_RPBE_strain_percent_and_stress_GPa": "0.0 0.0; 1.4 0.85; 3.5 2.23; 7.0 4.79; 10.5 7.45; 14.0 9.99; 17.5 12.2; 21.0 13.8; 24.5 14.8; 28.0 15.3; 31.5 15.1; 35.0 14.1", "at_the_highest_stress_PBEsol": {"space_group": "C2/m (12)", "stresses_xx_yy_zz_yz_xz_xy_GPa_tension_positive": [0.02, 0.02, 0.02, 0.0, 18.1, 0.0], "bonds_in_the_cell_with_their_lengths_unstrained_and_here_ang": ["4 Ni–Ni: 2.49 to 2.78", "4 Ni–Al: 2.49 to 2.78", "4 Ni–Al: 2.49 to 2.48", "4 Ni–Ni: 2.49 to 2.48", "2 Ni–Ni: 2.49 to 2.41", "2 Ni–Al: 2.49 to 2.41", "2 Ni–Ni: 2.49 to 2.32", "2 Ni–Al: 2.49 to 2.32"], "structure": {"cell_ang": [[-0.877, 2.413, 2.151], [-0.877, -2.413, 2.151], [3.461, 0.0, 2.151]], "atoms_ang": ["Ni 1.292 -1.206 2.151", "Ni 1.292 1.206 2.151", "Ni -0.877 0.000 2.151", "Al 0.000 0.000 0.000"]}}, "run_times": ["PBEsol relaxation of the crystal, in VASP (4 atoms): 224 s on 16 vCPUs (AMD EPYC).", "PBEsol relaxations along the path, in VASP, 6 runs (4 atoms): 1,308 to 2,028 s each on 16 vCPUs (AMD EPYC).", "PBEsol phonons and stiffness of the unstrained crystal, in VASP (32 atoms): 4,349 s on 32 vCPUs (Intel Xeon).", "PBEsol phonons and stiffness of the strained crystal, in VASP, 4 runs (8 atoms): 5,276 to 12,287 s each on 32 vCPUs (AMD EPYC, Intel Xeon).", "r²SCAN relaxation of the crystal, in VASP (4 atoms): 189 s on 16 vCPUs (Intel Xeon).", "r²SCAN relaxations along the path, in VASP, 10 runs (4 atoms): 1,617 to 6,811 s each on 16 vCPUs (AMD EPYC, Intel Xeon).", "RPBE relaxation of the crystal, in VASP (4 atoms): 126 s on 16 vCPUs (AMD EPYC).", "RPBE relaxations along the path, in VASP, 8 runs (4 atoms): 1,335 to 2,256 s each on 16 vCPUs (AMD EPYC, Intel Xeon)."]}